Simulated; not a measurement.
{"subject": "Diffusion of Si's own atoms, at charge 0, along the Σ5 (210)[001] symmetric tilt boundary of Si (diamond)", "series": ["Diffusion of the host's own atoms along grain boundaries of Si (diamond), in which the boundary changes"], "method": "Plane-wave PAW r²SCAN, at a cutoff of 300 eV, with no spin–orbit coupling, zero-point energy, tunnelling or entropy. The periodic cell has 144 sites and one defect, 10.2 Å from its images. Its size is fixed, as are the atoms at its second boundary, 14.6 Å away. The perfect crystal's cell has 216 sites, and meshes that are about as dense. A learned potential proposed the defect's forms and the hops between them, some of several atoms at once, within about 4.5 Å of the boundary. An optimiser of ours then relaxed on r²SCAN's forces the forms that might be lowest, and the forms and saddles of the lowest routes, aiming at 0.03 eV/Å, on 5 k-points and with a Gaussian smearing of 0.01 eV. Those runs had no spin. Hops in which atoms pass from site to site in a ring round the cell were left out. Each relaxed hop was traced from end to end, in steps that move no atom by more than about 0.7 Å, so a short one may have no points but its ends and its top. No frequencies were calculated. Each energy is a single point on 5 k-points, with a search for lower electronic states, extrapolated from a smearing of 0.01 eV. In the hybrids that search is the program's lighter one. The other methods are such single points on r²SCAN's deciding structures, on 5 k-points, scaled to their own volume of Si: HSE06 (300 eV, lengths × 0.999), DD-PBE0 (300 eV, lengths × 1.0024) and PBEsol (300 eV, lengths × 0.9978). Lengths, charges and moments are r²SCAN's. DD-PBE0 is a dielectric-dependent hybrid, whose share of exact exchange, 0.085, is one over r²SCAN's electronic permittivity of the host. Levels are means over the k-points, counted from the perfect crystal's valence edge. One with little share near the defect is the host's. A route is a chain of hops that carries the defect on without end, at least partly along the named direction, and its migration barrier is its highest point over that defect's lowest form. An activation energy adds the cost of forming that defect, with the host's atoms taken from or given to the perfect crystal.", "known_errors": "In random cases with a gap, a second search, twice as hard and on another potential, changed the easiest direction's value by 0.14 eV on average (10% of the mean value), and by over 0.1 eV in 2 of 12, and the other direction's by 0.05 eV on average (3% of the mean value), and by over 0.1 eV in 1 of 10. In tests, mostly of metals' grain boundaries, a new search in a cell of about twice the area changed the easiest direction's value by 0.15 eV on average (8% of the mean value), and by over 0.1 eV in 7 of 12, and the other direction's by 0.13 eV on average (6% of the mean value), and by over 0.1 eV in 3 of 11. One ordered boundary or interface at 0 K isn't a real one, which is more disordered and has many routes.", "lab_check": "Too few measurements could be compared to pass or fail our migration barriers in semiconductors. The mean error of r²SCAN was 1.39 eV for 5 activation energies of guests in polycrystalline Si, two of them of one guest (51% of their size, with 4 of ours too low). A dopant's measured one includes the cost of forming the defect that carries it, which a migration barrier doesn't. Counted instead from the dopant on its site, as we did only afterwards, As's two values are 30 and 33% too low.", "clean_boundary": {"method": "r²SCAN", "crystal": "diamond", "sigma": 5, "disorientation_deg": 36.87, "energy_J_m2": 0.424, "excess_volume_A": 0.03, "work_of_separation_J_m2": 2.96, "roomiest_hole_radius_A": 2.53, "roomiest_hole_radius_in_the_bulk_A": 2.36, "repeat_in_coincidence_cells": 1, "found_by": "A search of 1,396 trials on interatomic potentials, ranked by the learned PET-MAD, varied the grains' slide, the boundary's number of atoms and its repeat, at the crystal's composition. r²SCAN relaxed the lowest candidates, and this is the lowest of those that ended soundly, or the simplest that ties with it."}, "gap_of_the_perfect_crystal_eV": {"r²SCAN": 0.77, "HSE06": 1.13, "DD-PBE0": 0.99, "PBEsol": 0.47}, "doubts": ["Some of these results are doubtful; see the notes after them."], "in_the_perfect_crystal": [{"defect": "the Si vacancy", "searched": {"PET-MAD": {"starts": 5, "forms": 2, "paths": 6}, "r²SCAN": {"forms": 2, "paths": 1, "further_tops_looked_at": 1}}, "forms": [{"form": "A", "emptiest_Si_site_before_it_was_emptied": {"neighbours_A": {"Si": [2.36, 2.36, 2.36, 2.36]}, "next_atom_beyond_those_A": 3.85, "Voronoi_volume_A3": 20.2}, "nearest_atom_to_that_site_now_A": 2.09, "levels": {"r²SCAN": {"highest_filled": {"eV": -0.06, "share_near_the_defect": 0.19}, "lowest_empty": {"eV": 0.59, "share_near_the_defect": 0.39}}, "HSE06": {"highest_filled": {"eV": -0.03, "share_near_the_defect": 0.21}, "lowest_empty": {"eV": 0.92, "share_near_the_defect": 0.4}}}, "over_the_lowest_form_eV": {"r²SCAN": 0.0}}, {"form": "B", "emptiest_Si_site_before_it_was_emptied": {"neighbours_A": {"Si": [2.36, 2.36, 2.36, 2.36]}, "next_atom_beyond_those_A": 3.85, "Voronoi_volume_A3": 20.2}, "nearest_atom_to_that_site_now_A": 1.28, "host_atoms_well_off_their_sites": 1, "levels": {"r²SCAN": {"highest_filled": {"eV": 0.04, "share_near_the_defect": 0.17}, "lowest_empty": {"eV": 0.28, "share_near_the_defect": 0.28}, "cell_moment_muB": 2.0}}, "over_the_lowest_form_eV": {"r²SCAN": 0.29}}], "formation_energy_eV": {"r²SCAN": 4.06, "HSE06": 4.25, "DD-PBE0": 3.92, "PBEsol": 3.53}, "main_hops": [{"hop": 1, "between_forms": ["A", "B"], "atoms_that_move_A": [["Si", 1.05]], "Si_at_the_top": {"neighbours_A": {"Si": [2.65, 2.65, 2.66, 2.77, 2.77, 2.79]}, "next_atom_beyond_those_A": 3.99, "Voronoi_volume_A3": 20.3, "Bader_charge_e": 0.09, "moment_muB": 0.07}, "levels": {"r²SCAN": {"highest_filled": {"eV": 0.04, "share_near_the_defect": 0.28}, "lowest_empty": {"eV": 0.28, "share_near_the_defect": 0.44}, "cell_moment_muB": 2.0}, "HSE06": {"highest_filled": {"eV": 0.07, "share_near_the_defect": 0.3}, "lowest_empty": {"eV": 0.54, "share_near_the_defect": 0.48}, "cell_moment_muB": 2.0}}, "top": "Its higher end, as no barrier was found between the two.", "top_over_its_two_ends_eV": {"r²SCAN": [0.29, 0.0]}, "top_over_the_lowest_form_eV": {"r²SCAN": 0.29}}], "lowest_route_in_any_direction": {"hops_in_a_repeat": 4, "repeat_A": 3.85, "highest_hop": 1, "migration_barrier_eV": {"r²SCAN": 0.29, "HSE06": 0.38, "DD-PBE0": 0.33, "PBEsol": 0.17}}}, {"defect": "the Si interstitial", "searched": {"PET-MAD": {"starts": 64, "forms": 2, "paths": 94}, "r²SCAN": {"forms": 2, "paths": 22, "further_tops_looked_at": 22}}, "forms": [{"form": "A", "Si_atom_farthest_off_a_site": {"neighbours_A": {"Si": [2.37, 2.37, 2.37, 2.37, 2.38, 2.38]}, "next_atom_beyond_those_A": 3.45, "Voronoi_volume_A3": 16.1, "from_the_nearest_Si_site_A": 2.25, "Bader_charge_e": -0.2}, "host_atoms_well_off_their_sites": 1, "levels": {"r²SCAN": {"highest_filled": {"eV": 0.15, "share_near_the_defect": 0.43}, "lowest_empty": {"eV": 0.96, "share_near_the_defect": 0.06}}, "HSE06": {"highest_filled": {"eV": 0.28, "share_near_the_defect": 0.45}, "lowest_empty": {"eV": 1.33, "share_near_the_defect": 0.05}}}, "over_the_lowest_form_eV": {"r²SCAN": 0.0}}, {"form": "B", "Si_atom_farthest_off_a_site": {"neighbours_A": {"Si": [2.32, 2.39, 2.48, 2.48, 2.88, 2.89, 2.89]}, "next_atom_beyond_those_A": 3.36, "Voronoi_volume_A3": 18.3, "from_the_nearest_Si_site_A": 1.39, "Bader_charge_e": -0.12}, "host_atoms_well_off_their_sites": 2, "levels": {"r²SCAN": {"highest_filled": {"eV": -0.02, "share_near_the_defect": 0.33}, "lowest_empty": {"eV": 0.75, "share_near_the_defect": 0.32}}, "HSE06": {"highest_filled": {"eV": 0.05, "share_near_the_defect": 0.39}, "lowest_empty": {"eV": 1.13, "share_near_the_defect": 0.31}}}, "over_the_lowest_form_eV": {"r²SCAN": 0.06}}], "formation_energy_eV": {"r²SCAN": 4.13, "HSE06": 4.18, "DD-PBE0": 3.82, "PBEsol": 3.26}, "main_hops": [{"hop": 1, "between_forms": ["A", "A"], "atoms_that_move_A": [["Si", 2.23], ["Si", 2.23]], "Si_at_the_top": {"neighbours_A": {"Si": [2.24, 2.31, 2.47, 2.55, 2.58, 2.82]}, "next_atom_beyond_those_A": 2.99, "Voronoi_volume_A3": 16.8}, "levels": {"r²SCAN": {"highest_filled": {"share_near_the_defect": 0.57}, "lowest_empty": {"share_near_the_defect": 0.36}}, "HSE06": {"highest_filled": {"eV": 0.42, "share_near_the_defect": 0.59}, "lowest_empty": {"eV": 1.19, "share_near_the_defect": 0.34}}}, "top_over_its_two_ends_eV": {"r²SCAN": [0.28, 0.28]}, "top_over_the_lowest_form_eV": {"r²SCAN": 0.28}}], "lowest_route_in_any_direction": {"hops_in_a_repeat": 1, "repeat_A": 3.85, "highest_hop": 1, "migration_barrier_eV": {"r²SCAN": 0.28, "HSE06": 0.32, "DD-PBE0": 0.3}}}], "at_the_boundary": [{"defect": "the Si vacancy", "searched": {"PET-MAD": {"starts": 32, "forms": 7, "paths": 19}, "r²SCAN": {"forms": 7, "paths": 5, "further_tops_looked_at": 1}}, "forms": [{"form": "A", "emptiest_Si_site_before_it_was_emptied": {"height_A": 0.76, "neighbours_A": {"Si": [2.32, 2.33, 2.37, 2.4]}, "next_atom_beyond_those_A": 3.44, "Voronoi_volume_A3": 20.2}, "nearest_atom_to_that_site_now_A": 2.07, "levels": {"r²SCAN": {"highest_filled": {"eV": -0.37, "share_near_the_defect": 0.04}, "lowest_empty": {"eV": 0.97, "share_near_the_defect": 0.27}}, "HSE06": {"highest_filled": {"eV": -0.36, "share_near_the_defect": 0.05}, "lowest_empty": {"eV": 1.35, "share_near_the_defect": 0.26}}}, "over_the_lowest_form_eV": {"r²SCAN": 0.0}}, {"form": "B", "emptiest_Si_site_before_it_was_emptied": {"height_A": 2.58, "neighbours_A": {"Si": [2.32, 2.32, 2.35, 2.37]}, "next_atom_beyond_those_A": 3.44, "Voronoi_volume_A3": 19.5}, "nearest_atom_to_that_site_now_A": 1.91, "levels": {"r²SCAN": {"highest_filled": {"eV": -0.25, "share_near_the_defect": 0.26}, "lowest_empty": {"eV": 0.56, "share_near_the_defect": 0.43}}}, "over_the_lowest_form_eV": {"r²SCAN": 1.15}}, {"form": "C", "emptiest_Si_site_before_it_was_emptied": {"height_A": 0.0, "neighbours_A": {"Si": [2.34, 2.34, 2.4, 2.4]}, "next_atom_beyond_those_A": 3.48, "Voronoi_volume_A3": 20.4}, "nearest_atom_to_that_site_now_A": 1.97, "levels": {"r²SCAN": {"highest_filled": {"eV": -0.35, "share_near_the_defect": 0.07}, "lowest_empty": {"eV": 0.48, "share_near_the_defect": 0.39}}}, "over_the_lowest_form_eV": {"r²SCAN": 1.39}}, {"form": "D", "emptiest_Si_site_before_it_was_emptied": {"height_A": 1.86, "neighbours_A": {"Si": [2.33, 2.34, 2.35, 2.36]}, "next_atom_beyond_those_A": 3.65, "Voronoi_volume_A3": 20.2}, "nearest_atom_to_that_site_now_A": 2.0, "levels": {"r²SCAN": {"highest_filled": {"eV": -0.34, "share_near_the_defect": 0.09}, "lowest_empty": {"eV": 0.52, "share_near_the_defect": 0.41}}}, "over_the_lowest_form_eV": {"r²SCAN": 1.46}}, {"form": "E", "emptiest_Si_site_before_it_was_emptied": {"height_A": 4.83, "neighbours_A": {"Si": [2.35, 2.36, 2.36, 2.38]}, "next_atom_beyond_those_A": 3.75, "Voronoi_volume_A3": 20.2}, "nearest_atom_to_that_site_now_A": 2.03, "levels": {"r²SCAN": {"highest_filled": {"eV": -0.21, "share_near_the_defect": 0.3}, "lowest_empty": {"eV": 0.48, "share_near_the_defect": 0.42}}}, "over_the_lowest_form_eV": {"r²SCAN": 1.75}}, {"form": "F", "emptiest_Si_site_before_it_was_emptied": {"height_A": 2.95, "neighbours_A": {"Si": [2.36, 2.37, 2.38, 2.42]}, "next_atom_beyond_those_A": 3.68, "Voronoi_volume_A3": 20.5}, "nearest_atom_to_that_site_now_A": 2.03, "levels": {"r²SCAN": {"highest_filled": {"eV": -0.15, "share_near_the_defect": 0.31}, "lowest_empty": {"eV": 0.5, "share_near_the_defect": 0.4}}}, "over_the_lowest_form_eV": {"r²SCAN": 1.77}}, {"form": "G", "emptiest_Si_site_before_it_was_emptied": {"height_A": 3.65, "neighbours_A": {"Si": [2.36, 2.36, 2.36, 2.37]}, "next_atom_beyond_those_A": 3.76, "Voronoi_volume_A3": 20.3}, "nearest_atom_to_that_site_now_A": 2.09, "levels": {"r²SCAN": {"highest_filled": {"eV": -0.3, "share_near_the_defect": 0.22}, "lowest_empty": {"eV": 0.49, "share_near_the_defect": 0.42}}}, "over_the_lowest_form_eV": {"r²SCAN": 1.85}}], "formation_energy_eV": {"r²SCAN": 2.13, "HSE06": 2.17, "DD-PBE0": 2.02, "PBEsol": 1.91}, "main_hops": [{"hop": 1, "between_forms": ["A", "A"], "atoms_that_move_A": [["Si", 2.02]], "Si_at_the_top": {"height_A": 0.0, "neighbours_A": {"Si": [2.45, 2.45, 2.63, 2.63]}, "next_atom_beyond_those_A": 3.15, "Voronoi_volume_A3": 21.1}, "levels": {"r²SCAN": {"highest_filled": {"eV": -0.13, "share_near_the_defect": 0.34}, "lowest_empty": {"eV": 0.43, "share_near_the_defect": 0.48}}}, "top_over_its_two_ends_eV": {"r²SCAN": [1.25, 1.25]}, "top_over_the_lowest_form_eV": {"r²SCAN": 1.25}}, {"hop": 2, "between_forms": ["A", "C"], "atoms_that_move_A": [["Si", 2.05]], "Si_at_the_top": {"height_A": 0.77, "neighbours_A": {"Si": [2.45, 2.47, 2.59, 2.67, 3.04]}, "next_atom_beyond_those_A": 3.46, "Voronoi_volume_A3": 20.7, "moment_muB": 0.01}, "levels": {"r²SCAN": {"highest_filled": {"eV": -0.09, "share_near_the_defect": 0.45}, "lowest_empty": {"eV": 0.11, "share_near_the_defect": 0.48}}, "HSE06": {"highest_filled": {"eV": 0.02, "share_near_the_defect": 0.48}, "lowest_empty": {"eV": 0.39, "share_near_the_defect": 0.5}}}, "top_over_its_two_ends_eV": {"r²SCAN": [1.81, 0.42]}, "top_over_the_lowest_form_eV": {"r²SCAN": 1.81}}, {"hop": 3, "between_forms": ["A", "D"], "atoms_that_move_A": [["Si", 2.05], ["Si", 1.73]], "Si_at_the_top": {"height_A": 0.81, "neighbours_A": {"Si": [2.34, 2.39, 2.45, 2.51]}, "next_atom_beyond_those_A": 3.31, "Voronoi_volume_A3": 20.0, "moment_muB": 0.0}, "levels": {"r²SCAN": {"highest_filled": {"eV": -0.15, "share_near_the_defect": 0.4}, "lowest_empty": {"eV": 0.12, "share_near_the_defect": 0.5}}, "HSE06": {"highest_filled": {"eV": -0.09, "share_near_the_defect": 0.43}, "lowest_empty": {"eV": 0.39, "share_near_the_defect": 0.54}}}, "top_over_its_two_ends_eV": {"r²SCAN": [1.97, 0.51]}, "top_over_the_lowest_form_eV": {"r²SCAN": 1.97}}, {"hop": 4, "between_forms": ["C", "D"], "atoms_that_move_A": [["Si", 1.72]], "Si_at_the_top": {"height_A": 0.89, "neighbours_A": {"Si": [2.59, 2.64, 2.64, 2.72, 2.88, 2.92]}, "next_atom_beyond_those_A": 3.71, "Voronoi_volume_A3": 21.1, "Bader_charge_e": -0.01, "moment_muB": -0.0}, "levels": {"r²SCAN": {"highest_filled": {"eV": -0.14, "share_near_the_defect": 0.43}, "lowest_empty": {"eV": 0.16, "share_near_the_defect": 0.48}}, "HSE06": {"highest_filled": {"eV": -0.04, "share_near_the_defect": 0.46}, "lowest_empty": {"eV": 0.45, "share_near_the_defect": 0.5}}}, "top_over_its_two_ends_eV": {"r²SCAN": [0.62, 0.55]}, "top_over_the_lowest_form_eV": {"r²SCAN": 2.01}}], "lowest_route_along_[001]": {"hops_in_a_repeat": 3, "repeat_A": {"[001]": 5.44, "[1-20]": 0.0}, "highest_hop": 2, "migration_barrier_eV": {"r²SCAN": 1.81, "HSE06": 1.96, "DD-PBE0": 1.78, "PBEsol": 1.5}}, "lowest_route_along_[1-20]": {"hops_in_a_repeat": 3, "repeat_A": {"[001]": 2.72, "[1-20]": 6.09}, "highest_hop": 4, "migration_barrier_eV": {"r²SCAN": 2.01, "HSE06": 2.2, "DD-PBE0": 1.99, "PBEsol": 1.69}}}, {"defect": "the Si interstitial", "searched": {"PET-MAD": {"starts": 140, "forms": 24, "paths": 1345}, "r²SCAN": {"forms": 10, "paths": 31, "further_tops_looked_at": 32}}, "forms": [{"form": "A", "Si_atom_farthest_off_a_site": {"height_A": 0.62, "neighbours_A": {"Si": [2.33, 2.45, 2.5, 2.5]}, "next_atom_beyond_those_A": 2.85, "Voronoi_volume_A3": 19.3, "from_the_nearest_Si_site_A": 1.44}, "host_atoms_well_off_their_sites": 2, "levels": {"r²SCAN": {"highest_filled": {"eV": 0.12, "share_near_the_defect": 0.4}, "lowest_empty": {"eV": 0.9, "share_near_the_defect": 0.36}}, "HSE06": {"highest_filled": {"eV": 0.2, "share_near_the_defect": 0.41}, "lowest_empty": {"eV": 1.28, "share_near_the_defect": 0.35}}}, "over_the_lowest_form_eV": {"r²SCAN": 0.0}}, {"form": "B", "Si_atom_farthest_off_a_site": {"height_A": 0.0, "neighbours_A": {"Si": [2.29, 2.29]}, "next_atom_beyond_those_A": 2.72, "Voronoi_volume_A3": 19.5, "from_the_nearest_Si_site_A": 1.95}, "host_atoms_well_off_their_sites": 1, "levels": {"r²SCAN": {"highest_filled": {"eV": -0.05, "share_near_the_defect": 0.47}, "lowest_empty": {"eV": 0.75, "share_near_the_defect": 0.47}}, "HSE06": {"highest_filled": {"eV": -0.01, "share_near_the_defect": 0.48}, "lowest_empty": {"eV": 1.12, "share_near_the_defect": 0.47}}}, "over_the_lowest_form_eV": {"r²SCAN": 0.06}}, {"form": "C", "Si_atom_farthest_off_a_site": {"height_A": 1.16, "neighbours_A": {"Si": [2.31, 2.31]}, "next_atom_beyond_those_A": 2.7, "Voronoi_volume_A3": 19.3, "from_the_nearest_Si_site_A": 1.85}, "host_atoms_well_off_their_sites": 1, "levels": {"r²SCAN": {"highest_filled": {"eV": 0.08, "share_near_the_defect": 0.51}, "lowest_empty": {"eV": 0.92, "share_near_the_defect": 0.42}}}, "over_the_lowest_form_eV": {"r²SCAN": 0.15}}, {"form": "D", "Si_atom_farthest_off_a_site": {"height_A": 0.35, "neighbours_A": {"Si": [2.23, 2.26]}, "next_atom_beyond_those_A": 2.6, "Voronoi_volume_A3": 20.2, "from_the_nearest_Si_site_A": 1.66}, "host_atoms_well_off_their_sites": 1, "levels": {"r²SCAN": {"highest_filled": {"eV": 0.14, "share_near_the_defect": 0.44}, "lowest_empty": {"eV": 0.91, "share_near_the_defect": 0.31}}}, "over_the_lowest_form_eV": {"r²SCAN": 0.27}}, {"form": "E", "Si_atom_farthest_off_a_site": {"height_A": 0.0, "neighbours_A": {"Si": [2.32, 2.39, 2.45, 2.45]}, "next_atom_beyond_those_A": 2.86, "Voronoi_volume_A3": 18.9, "from_the_nearest_Si_site_A": 1.63}, "host_atoms_well_off_their_sites": 2, "levels": {"r²SCAN": {"highest_filled": {"eV": 0.07, "share_near_the_defect": 0.44}, "lowest_empty": {"eV": 0.83, "share_near_the_defect": 0.37}}}, "over_the_lowest_form_eV": {"r²SCAN": 0.29}}, {"form": "F", "Si_atom_farthest_off_a_site": {"height_A": 1.63, "neighbours_A": {"Si": [2.27, 2.34]}, "next_atom_beyond_those_A": 2.65, "Voronoi_volume_A3": 20.2, "from_the_nearest_Si_site_A": 1.52}, "host_atoms_well_off_their_sites": 2, "levels": {"r²SCAN": {"highest_filled": {"eV": 0.03, "share_near_the_defect": 0.43}, "lowest_empty": {"eV": 0.83, "share_near_the_defect": 0.4}}}, "over_the_lowest_form_eV": {"r²SCAN": 0.34}}, {"form": "G", "Si_atom_farthest_off_a_site": {"height_A": 1.0, "neighbours_A": {"Si": [2.35, 2.38, 2.45, 2.5, 2.7, 2.97]}, "next_atom_beyond_those_A": 3.31, "Voronoi_volume_A3": 19.1, "from_the_nearest_Si_site_A": 1.37}, "host_atoms_well_off_their_sites": 2, "levels": {"r²SCAN": {"highest_filled": {"eV": 0.15, "share_near_the_defect": 0.38}, "lowest_empty": {"eV": 0.99, "share_near_the_defect": 0.29}}}, "over_the_lowest_form_eV": {"r²SCAN": 0.55}}, {"form": "H", "Si_atom_farthest_off_a_site": {"height_A": 1.47, "neighbours_A": {"Si": [2.41, 2.48, 2.5, 2.53, 2.58, 2.64]}, "next_atom_beyond_those_A": 2.93, "Voronoi_volume_A3": 17.5, "from_the_nearest_Si_site_A": 2.32, "Bader_charge_e": -0.04}, "host_atoms_well_off_their_sites": 1, "levels": {"r²SCAN": {"highest_filled": {"eV": 0.6, "share_near_the_defect": 0.45}, "lowest_empty": {"eV": 1.0, "share_near_the_defect": 0.26}}}, "over_the_lowest_form_eV": {"r²SCAN": 0.58}}], "formation_energy_eV": {"r²SCAN": 2.81, "HSE06": 2.84, "DD-PBE0": 2.57, "PBEsol": 2.09}, "main_hops": [{"hop": 1, "between_forms": ["B", "D"], "atoms_that_move_A": [["Si", 1.48]], "Si_at_the_top": {"height_A": 0.38, "neighbours_A": {"Si": [2.24, 2.25]}, "next_atom_beyond_those_A": 2.61, "Voronoi_volume_A3": 20.7}, "levels": {"r²SCAN": {"highest_filled": {"eV": 0.08, "share_near_the_defect": 0.46}, "lowest_empty": {"share_near_the_defect": 0.46}}}, "top_over_its_two_ends_eV": {"r²SCAN": [0.26, 0.05]}, "top_over_the_lowest_form_eV": {"r²SCAN": 0.32}}, {"hop": 2, "between_forms": ["B", "H"], "atoms_that_move_A": [["Si", 1.91]], "Si_at_the_top": {"height_A": 1.21, "neighbours_A": {"Si": [2.38, 2.42, 2.48, 2.52, 2.63]}, "next_atom_beyond_those_A": 2.91, "Voronoi_volume_A3": 17.6}, "levels": {"r²SCAN": {"highest_filled": {"eV": 0.53, "share_near_the_defect": 0.55}, "lowest_empty": {"eV": 1.01, "share_near_the_defect": 0.3}}}, "top_over_its_two_ends_eV": {"r²SCAN": [0.57, 0.05]}, "top_over_the_lowest_form_eV": {"r²SCAN": 0.63}}, {"hop": 3, "between_forms": ["H", "A"], "atoms_that_move_A": [["Si", 1.41], ["Si", 0.99]], "Si_at_the_top": {"height_A": 0.2, "neighbours_A": {"Si": [2.31, 2.32, 2.38, 2.43, 2.84]}, "next_atom_beyond_those_A": 3.53, "Voronoi_volume_A3": 19.6}, "levels": {"r²SCAN": {"highest_filled": {"eV": 0.57, "share_near_the_defect": 0.6}, "lowest_empty": {"eV": 0.9, "share_near_the_defect": 0.45}}, "HSE06": {"highest_filled": {"eV": 0.71, "share_near_the_defect": 0.62}, "lowest_empty": {"eV": 1.27, "share_near_the_defect": 0.44}}}, "top_over_its_two_ends_eV": {"r²SCAN": [0.13, 0.71]}, "top_over_the_lowest_form_eV": {"r²SCAN": 0.71}}, {"hop": 4, "between_forms": ["G", "H"], "atoms_that_move_A": [["Si", 1.44], ["Si", 1.28]], "Si_at_the_top": {"height_A": 1.37, "neighbours_A": {"Si": [2.33, 2.42, 2.48, 2.5, 2.57]}, "next_atom_beyond_those_A": 2.9, "Voronoi_volume_A3": 17.8}, "levels": {"r²SCAN": {"highest_filled": {"eV": 0.57, "share_near_the_defect": 0.58}, "lowest_empty": {"eV": 0.91, "share_near_the_defect": 0.44}}}, "top_over_its_two_ends_eV": {"r²SCAN": [0.16, 0.13]}, "top_over_the_lowest_form_eV": {"r²SCAN": 0.71}}, {"hop": 5, "between_forms": ["G", "D"], "atoms_that_move_A": [["Si", 2.35], ["Si", 1.22]], "Si_at_the_top": {"height_A": 0.72, "neighbours_A": {"Si": [2.37, 2.41, 2.52, 2.71, 2.74, 2.82]}, "next_atom_beyond_those_A": 3.02, "Voronoi_volume_A3": 18.3}, "levels": {"r²SCAN": {"highest_filled": {"eV": 0.48, "share_near_the_defect": 0.59}, "lowest_empty": {"eV": 0.92, "share_near_the_defect": 0.4}}, "HSE06": {"highest_filled": {"eV": 0.63, "share_near_the_defect": 0.61}, "lowest_empty": {"eV": 1.29, "share_near_the_defect": 0.39}}}, "top_over_its_two_ends_eV": {"r²SCAN": [0.23, 0.51]}, "top_over_the_lowest_form_eV": {"r²SCAN": 0.78}}], "lowest_route_along_[001]": {"hops_in_a_repeat": 4, "repeat_A": {"[001]": 5.45, "[1-20]": 0.0}, "highest_hop": 3, "migration_barrier_eV": {"r²SCAN": 0.71, "HSE06": 0.78, "DD-PBE0": 0.72, "PBEsol": 0.66}}, "lowest_route_along_[1-20]": {"hops_in_a_repeat": 4, "repeat_A": {"[001]": 2.72, "[1-20]": 6.09}, "highest_hop": 5, "migration_barrier_eV": {"r²SCAN": 0.78, "HSE06": 0.79, "DD-PBE0": 0.73, "PBEsol": 0.66}}}], "result": {"in the perfect crystal": {"carried_in_r²SCAN_by": "the Si vacancy", "activation_energy_eV": {"r²SCAN": 4.35, "HSE06": 4.5, "DD-PBE0": 4.12, "PBEsol": 3.58}}, "along [001]": {"carried_in_r²SCAN_by": "the Si interstitial", "activation_energy_eV": {"r²SCAN": 3.52, "HSE06": 3.62, "DD-PBE0": 3.29, "PBEsol": 2.76}}, "along [1-20]": {"carried_in_r²SCAN_by": "the Si interstitial", "activation_energy_eV": {"r²SCAN": 3.59, "HSE06": 3.63, "DD-PBE0": 3.3, "PBEsol": 2.76}}, "easiest_direction_less_the_perfect_crystal_eV": {"r²SCAN": -0.84, "HSE06": -0.88, "DD-PBE0": -0.83}, "log10_rates": {"about": "The common logarithm of (kT/h) exp(−E/kT), per second, with that activation energy as E. The prefactor is assumed, and entropies and correlation are left out, so it may be off by a few powers of ten.", "at_400_C": {"easiest direction": {"r²SCAN": -13.2, "HSE06": -14.0, "DD-PBE0": -11.5, "PBEsol": -7.5, "spread": 6.5}, "perfect crystal": {"r²SCAN": -19.4, "HSE06": -20.5, "DD-PBE0": -17.7, "PBEsol": -13.7, "spread": 6.8}}, "at_1000_C": {"easiest direction": {"r²SCAN": -0.5, "HSE06": -0.9, "DD-PBE0": 0.4, "PBEsol": 2.5, "spread": 3.4}, "perfect crystal": {"r²SCAN": -3.8, "HSE06": -4.4, "DD-PBE0": -2.9, "PBEsol": -0.7, "spread": 3.7}}}}, "structures": {"of": "the Si interstitial, at the boundary, relaxed in r²SCAN", "cell_A": [[8.1664, 6.0868, 0.0], [-8.1664, 6.0868, 0.0], [0.0, 0.0, 29.2771]], "boundary_at_z_A": 14.64, "symbols": "Si Si Si Si Si Si Si Si Si Si Si Si Si Si Si Si Si Si Si Si Si Si Si Si Si Si Si Si Si Si Si Si Si Si Si Si Si Si Si Si Si Si Si Si Si Si Si Si Si Si Si Si Si Si Si Si Si Si Si Si Si Si Si Si Si Si Si Si Si Si Si Si Si Si Si Si Si Si Si Si Si Si Si Si Si Si Si Si Si Si Si Si Si Si Si Si Si Si Si Si Si Si Si Si Si Si Si Si Si Si Si Si Si Si Si Si Si Si Si Si Si Si Si Si Si Si Si Si Si Si Si Si Si Si Si Si Si Si Si Si Si Si Si Si Si", "lowest_form_A": [[2.72, 2.88, 0.0], [-0.91, 4.26, 0.76], [0.48, 0.05, 1.11], [1.75, 1.85, 1.86], [3.69, 1.85, 27.41], [4.97, 0.05, 28.17], [0.91, 4.26, 28.52], [0.0, 8.96, 0.0], [-3.63, 10.34, 0.76], [-2.25, 6.14, 1.11], [-0.97, 7.94, 1.86], [0.97, 7.94, 27.41], [2.25, 6.14, 28.17], [-1.81, 10.34, 28.52], [5.44, 8.96, 0.0], [1.81, 10.34, 0.76], [3.2, 6.14, 1.11], [4.47, 7.94, 1.86], [6.42, 7.94, 27.41], [7.69, 6.14, 28.17], [3.63, 10.34, 28.52], [0.38, 3.62, 2.58], [1.78, 5.49, 2.95], [3.15, 1.21, 3.65], [-0.98, 3.03, 4.37], [3.11, 4.89, 4.84], [1.77, 0.6, 5.47], [0.41, 2.42, 6.15], [1.76, 4.28, 6.68], [3.12, -0.0, 7.32], [4.49, 1.8, 7.96], [3.13, 3.66, 8.49], [-0.95, 5.48, 9.16], [0.39, 1.19, 9.81], [1.75, 3.05, 10.29], [0.42, 4.87, 10.98], [4.51, 0.6, 11.67], [3.08, 2.42, 12.1], [-0.98, 4.27, 12.8], [-2.25, 6.1, 13.53], [1.75, 1.75, 13.88], [-0.01, 3.19, 14.64], [3.47, 1.79, 15.49], [2.36, 5.92, 15.7], [0.96, 4.22, 16.5], [2.23, 2.42, 17.32], [0.88, 0.58, 17.72], [-0.43, 4.88, 18.28], [3.68, 3.06, 19.01], [-0.44, 1.19, 19.55], [0.95, 5.48, 20.11], [2.3, 3.68, 20.8], [0.96, 1.81, 21.34], [2.33, 0.0, 21.96], [-1.76, 4.28, 22.61], [-0.42, 2.42, 23.15], [3.67, 0.6, 23.8], [2.33, 4.89, 24.46], [0.98, 3.03, 24.92], [2.3, 1.21, 25.63], [-1.78, 5.49, 26.32], [-0.38, 3.62, 26.7], [-2.34, 9.71, 2.58], [-0.94, 11.58, 2.95], [0.43, 7.3, 3.64], [-3.7, 9.12, 4.37], [0.4, 10.98, 4.82], [-0.95, 6.69, 5.47], [-2.31, 8.5, 6.15], [-0.94, 10.36, 6.66], [0.4, 6.09, 7.31], [1.77, 7.9, 7.94], [0.42, 9.76, 8.48], [-3.65, 11.55, 9.12], [-2.33, 7.29, 9.8], [-0.96, 9.14, 10.27], [-2.28, 10.98, 10.98], [1.84, 6.66, 11.56], [0.49, 8.51, 11.96], [-3.72, 10.29, 12.77], [-5.0, 12.14, 13.45], [-0.75, 7.87, 13.79], [-1.64, 10.02, 14.02], [0.98, 7.84, 15.4], [-0.45, 12.14, 15.83], [-1.72, 10.29, 16.51], [-0.36, 8.51, 17.18], [-1.79, 6.69, 17.6], [-3.16, 10.98, 18.3], [0.97, 9.14, 18.99], [-3.12, 7.29, 19.48], [-1.79, 11.55, 20.15], [-0.41, 9.75, 20.79], [-1.76, 7.89, 21.32], [-0.39, 6.08, 21.96], [-4.5, 10.36, 22.62], [-3.14, 8.5, 23.13], [0.95, 6.69, 23.8], [-0.39, 10.98, 24.44], [-1.74, 9.12, 24.91], [-0.43, 7.3, 25.63], [-4.5, 11.58, 26.33], [-3.1, 9.71, 26.7], [3.1, 9.71, 2.58], [4.5, 11.58, 2.95], [5.87, 7.3, 3.64], [1.75, 9.12, 4.35], [5.83, 10.98, 4.83], [4.49, 6.69, 5.47], [3.14, 8.51, 6.13], [4.48, 10.37, 6.67], [5.86, 6.08, 7.3], [7.21, 7.89, 7.97], [5.86, 9.76, 8.48], [1.78, 11.57, 9.17], [3.16, 7.28, 9.72], [4.47, 9.15, 10.27], [3.16, 10.97, 11.0], [7.23, 6.69, 11.7], [5.83, 8.58, 12.06], [1.76, 10.3, 12.78], [0.36, 12.01, 13.58], [4.54, 7.9, 13.87], [2.73, 9.28, 14.64], [6.35, 7.9, 15.41], [4.97, 12.19, 15.74], [3.7, 10.36, 16.48], [5.06, 8.58, 17.22], [3.66, 6.69, 17.58], [2.3, 10.96, 18.29], [6.42, 9.15, 19.01], [2.33, 7.28, 19.47], [3.67, 11.57, 20.12], [5.03, 9.76, 20.8], [3.68, 7.89, 21.31], [5.03, 6.08, 21.98], [0.96, 10.36, 22.6], [2.31, 8.5, 23.13], [6.39, 6.69, 23.81], [5.06, 10.98, 24.45], [3.7, 9.12, 24.91], [5.02, 7.3, 25.63], [0.94, 11.58, 26.32], [2.34, 9.7, 26.7], [-3.81, 10.02, 15.26]], "top_of_the_easiest_route_A": [[2.72, 2.88, 0.0], [-0.91, 4.26, 0.76], [0.48, 0.05, 1.11], [1.75, 1.85, 1.86], [3.69, 1.85, 27.41], [4.97, 0.05, 28.17], [0.91, 4.26, 28.52], [0.0, 8.96, 0.0], [-3.63, 10.34, 0.76], [-2.25, 6.14, 1.11], [-0.97, 7.94, 1.86], [0.97, 7.94, 27.41], [2.25, 6.14, 28.17], [-1.81, 10.34, 28.52], [5.44, 8.96, 0.0], [1.81, 10.34, 0.76], [3.2, 6.14, 1.11], [4.47, 7.94, 1.86], [6.42, 7.94, 27.41], [7.69, 6.14, 28.17], [3.63, 10.34, 28.52], [0.38, 3.62, 2.58], [1.78, 5.48, 2.94], [3.15, 1.2, 3.64], [-0.98, 3.02, 4.36], [3.12, 4.88, 4.81], [1.77, 0.59, 5.47], [0.42, 2.4, 6.14], [1.78, 4.26, 6.64], [3.12, -0.02, 7.31], [4.51, 1.77, 7.94], [3.17, 3.64, 8.43], [-0.92, 5.45, 9.13], [0.4, 1.17, 9.77], [1.79, 3.01, 10.21], [0.48, 4.8, 11.0], [4.6, 0.51, 11.62], [1.32, 4.1, 13.27], [-1.11, 4.21, 12.74], [-2.26, 6.04, 13.57], [1.87, 1.8, 13.75], [-0.23, 3.38, 14.84], [3.59, 1.89, 15.39], [2.24, 6.05, 15.81], [0.91, 4.31, 16.63], [2.29, 2.5, 17.22], [0.92, 0.62, 17.6], [-0.47, 4.94, 18.39], [3.67, 3.09, 19.01], [-0.41, 1.21, 19.48], [0.93, 5.53, 20.18], [2.29, 3.7, 20.8], [0.95, 1.82, 21.32], [2.32, 0.02, 21.96], [-1.77, 4.3, 22.62], [-0.42, 2.43, 23.13], [3.67, 0.61, 23.81], [2.33, 4.91, 24.45], [0.98, 3.04, 24.91], [2.29, 1.22, 25.63], [-1.78, 5.5, 26.33], [-0.38, 3.62, 26.7], [-2.34, 9.7, 2.58], [-0.94, 11.57, 2.95], [0.43, 7.28, 3.64], [-3.69, 9.1, 4.36], [0.39, 10.97, 4.82], [-0.94, 6.67, 5.46], [-2.29, 8.48, 6.13], [-0.96, 10.35, 6.66], [0.42, 6.05, 7.29], [1.76, 7.87, 7.94], [0.42, 9.74, 8.47], [-3.68, 11.55, 9.14], [-2.28, 7.24, 9.75], [-0.97, 9.13, 10.25], [-2.3, 10.95, 10.96], [1.78, 6.69, 11.66], [0.37, 8.56, 12.05], [-3.69, 10.3, 12.74], [-5.08, 12.03, 13.56], [-0.91, 7.91, 13.88], [-2.72, 9.31, 14.63], [0.9, 7.92, 15.41], [-0.49, 12.15, 15.75], [-1.77, 10.34, 16.5], [-0.4, 8.57, 17.22], [-1.82, 6.72, 17.61], [-3.16, 10.99, 18.29], [0.96, 9.16, 19.02], [-3.14, 7.31, 19.49], [-1.78, 11.58, 20.12], [-0.43, 9.78, 20.8], [-1.78, 7.91, 21.32], [-0.41, 6.12, 22.0], [-4.49, 10.38, 22.61], [-3.15, 8.52, 23.14], [0.94, 6.71, 23.83], [-0.4, 10.99, 24.45], [-1.75, 9.13, 24.92], [-0.44, 7.31, 25.65], [-4.5, 11.58, 26.33], [-3.11, 9.71, 26.7], [3.1, 9.7, 2.58], [4.5, 11.57, 2.95], [5.87, 7.29, 3.64], [1.74, 9.1, 4.36], [5.83, 10.97, 4.82], [4.49, 6.68, 5.46], [3.14, 8.49, 6.13], [4.49, 10.35, 6.66], [5.84, 6.07, 7.3], [7.2, 7.88, 7.95], [5.86, 9.74, 8.48], [1.78, 11.55, 9.15], [3.1, 7.26, 9.77], [4.44, 9.12, 10.24], [3.15, 10.94, 10.98], [7.22, 6.68, 11.65], [5.76, 8.49, 12.04], [1.74, 10.34, 12.78], [0.43, 12.14, 13.52], [4.48, 7.86, 13.87], [2.71, 9.29, 14.63], [6.25, 7.88, 15.42], [4.91, 12.16, 15.76], [3.66, 10.33, 16.5], [5.03, 8.58, 17.26], [3.64, 6.72, 17.65], [2.27, 10.98, 18.29], [6.4, 9.17, 19.03], [2.31, 7.31, 19.52], [3.66, 11.59, 20.12], [5.01, 9.78, 20.81], [3.67, 7.91, 21.35], [5.04, 6.1, 21.97], [0.95, 10.38, 22.61], [2.29, 8.52, 23.15], [6.39, 6.7, 23.81], [5.05, 10.99, 24.46], [3.7, 9.13, 24.92], [5.01, 7.3, 25.63], [0.94, 11.58, 26.33], [2.34, 9.71, 26.7], [3.21, 2.37, 11.95]]}, "notes_on_the_results": {"doubts": ["For the Si vacancy, in the perfect crystal: the final single point at its highest point in any direction is magnetic, which lowers it by 0.08 eV in r²SCAN, and it wasn't relaxed in that state."]}, "run_times": ["search for forms and paths on the learned potential PET-MAD, 3 runs (143 to 217 atoms): 4 to 3,951 s each on 16 vCPUs (AMD EPYC).", "r²SCAN relaxations of forms, paths and saddles in the DFT code, 108 runs (143 to 217 atoms): 52 to 12,472 s each on 8 vCPUs (AMD EPYC, AMD EPYC 9755, Intel Xeon, Intel Xeon 6975P-C).", "search for forms and paths on the learned potential PET-MAD, 55 runs (143 to 217 atoms): 2 to 3,067 s each on 8 vCPUs (AMD EPYC, Intel Xeon).", "r²SCAN single point, with a search for lower electronic states, in the DFT code, 31 runs (143 to 217 atoms): 147 to 4,282 s each on 8 vCPUs (AMD EPYC, AMD EPYC 9755, Intel Xeon).", "HSE06 stresses of the perfect crystal, for its lattice, in the DFT code (2 atoms): 7 s on 16 vCPUs (AMD EPYC).", "HSE06 single point, with a search for lower electronic states, in the DFT code, 4 runs (143 atoms): 499 to 2,967 s each on 16 vCPUs (AMD EPYC, Intel Xeon, Intel Xeon 6975P-C).", "r²SCAN electronic permittivity of the perfect crystal (2 atoms): 3 s on 16 vCPUs (AMD EPYC).", "DD-PBE0 stresses of the perfect crystal, for its lattice, in the DFT code (2 atoms): 12 s on 16 vCPUs (AMD EPYC).", "DD-PBE0 single point, with a search for lower electronic states, in the DFT code, 4 runs (143 atoms): 1,233 to 3,307 s each on 16 vCPUs (Intel Xeon).", "PBEsol stresses of the perfect crystal, for its lattice, in the DFT code (2 atoms): 3 s on 16 vCPUs (AMD EPYC).", "PBEsol single point, with a search for lower electronic states, in the DFT code, 15 runs (143 to 217 atoms): 118 to 783 s each on 8 vCPUs (AMD EPYC, AMD EPYC 9755, Intel Xeon).", "HSE06 single point, with a search for lower electronic states, in the DFT code, 8 runs (145 to 217 atoms): 17 to 27 s each on one H100.", "DD-PBE0 single point, with a search for lower electronic states, in the DFT code, 7 runs (145 to 217 atoms): 19 to 26 s each on one H100.", "HSE06 single point, with a search for lower electronic states, in the DFT code, 3 runs (144 to 215 atoms): 17 to 56 s each on one H200.", "DD-PBE0 single point, with a search for lower electronic states, in the DFT code, 4 runs (144 to 216 atoms): 21 to 92 s each on one H200.", "r²SCAN band edges of the perfect crystal (2 atoms): 3 s on 16 vCPUs (AMD EPYC).", "HSE06 band edges of the perfect crystal (2 atoms): 5 s on 16 vCPUs (AMD EPYC).", "DD-PBE0 band edges of the perfect crystal (2 atoms): 5 s on 16 vCPUs (AMD EPYC).", "PBEsol band edges of the perfect crystal (2 atoms): 3 s on 16 vCPUs (AMD EPYC)."]}